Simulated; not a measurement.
{"material": "Pm-3m Sc₃InN(110) on Fddd Sc₂S₃(001)", "family": "metals on semiconductors and insulators", "design": {"substrate": "Sc2S3", "film": "Sc3InN", "fit": 1}, "method": "One abrupt interface between two stoichiometric slabs in vacuum, at 0 K, with the film strained to the substrate. Indices are on the axes of each space group's standard setting. Each crystal was relaxed beforehand in r²SCAN+rVV10 in VASP. The learned potential PET-MAD ranked its faces and endings, and with D3 chose the arrangement, and but for magnetic metals and some other magnets set the film's thinning and inner displacements and each slab's far face, which DFT holds as they are. r²SCAN+rVV10 in our DFT code (PAW, 480 eV, dipole correction) relaxed up to 6 Å on each side of the interface, and the same atoms of each slab alone, for up to three pairs of endings. The values are those of the pair with the highest work of separation less the cost of its two cuts, which is the potential's less what the bare slabs gain in DFT. Band edges are those of the unstrained bulk crystals in HSE06, plus any spin–orbit shift from r²SCAN in VASP, lined up by the atoms' potentials in each slab's middle, and followed to the interface along any field there.", "check_against_measurements": {"summary": "The barriers were compared with published measurements on 249 pairs, whatever face was measured and with a pair's two barriers related by its measured gap, and were 0.45 eV off for electrons and 0.53 for holes (root mean square), with the largest misses on wide gaps. Their differences between two substrates under one metal beat predicting none, though for electrons only narrowly without the gaps of over 5 eV, but those between two metals on one substrate didn't: they were 0.44 eV off against 0.38, though 70% of those measured at 0.2 eV or more had the right sign. The works were compared with those of 62 pairs, mostly from liquid drops on ceramics or glass and then raised by 28% (the median by which the solid metals' calculated surface energies exceed their liquids' measured surface tensions), and were 0.76 J/m² too high on average, most of all on nitrides, SiC and diamond, and their differences were worse than predicting none (1.04 against 0.54 J/m²). The dipole is unchecked. Where two metals' barriers were calculated to differ by 0.65 eV or more, the measured difference was typically a third of that, so a ranking of metals is the calculation's, and may not hold in real contacts. The 25 electron barriers that were calculated at 0.6 eV or less, with 1.5 eV or more for holes, were 0.5 eV too low on average. About a fifth of the library was added after this comparison: most of its magnets, ordered alloys and semimetals, every crystal of over 24 atoms, and those with Pr, Nd or a noble gas. Eleven electron barriers with those metals, seven of them Cr's, were then 0.77 eV off, or 0.43 without Cr on BN, which was 2.2 eV too low. Three more were stopped unfinished.", "properties": {"electron barrier": {"bar": "missed, with an error in a change of substrate of 0.63 eV, against a bar of 0.40 and 1.31 for predicting no change", "least_change_taken_as_resolved": "0.65 eV"}, "hole barrier": {"bar": "missed, with an error in a change of substrate of 0.80 eV, against a bar of 0.40 and 1.71 for predicting no change", "least_change_taken_as_resolved": "0.8 eV"}}, "failed": {"a barrier's change between two metals on one substrate": "an error of 0.44 eV, against a bar of 0.40 and 0.38 for predicting no change", "work of separation": "an error in a change of 1.04 J/m², against a bar of 0.45 and 0.54 for predicting no change"}}, "known_limit": "Against measurements of liquid metals on crystals with a gap, this method's works of separation did worse than predicting no change. They are those of ideal, clean faces, and can be many times the measured ones, above all on diamond, SiC and nitrides. Our DFT code often warns that a k-mesh, which is shifted off Γ, lacks the crystal's symmetry. For 107 bulk crystals with that warning, the HSE06 gaps were within 0.1 eV of VASP's. Its effect on the slabs is untested.", "warnings": ["Nothing tests how far the two crystals would react in time, or whether this interface could be grown. Other faces, endings or oxygen contents can give very different values."], "caution": "Some of these results are doubtful; see the notes after them.", "substrate": {"formula": "Sc2S3", "space_group": "Fddd", "lattice_lengths_A": [7.385, 10.382, 22.053], "face": "(001)", "cells_in_the_ending": 1, "outer_planes_before_relaxing": "ScS₂, Sc₂S₂ at 1.8 Å", "on_the_relaxed_bare_face": "each element's outermost atom lies at a depth of 0.0 Å for S and 0.3 Å for Sc", "hse06_gap_eV": 1.93, "r2scan_rvv10_gap_without_spin_orbit_coupling_eV": 1.31, "spin_orbit_coupling_included": false, "bare_ionisation_energy_eV": 6.01, "bare_electron_affinity_eV": 4.08}, "film": {"formula": "Sc3InN", "space_group": "Pm-3m", "lattice_lengths_A": [4.453, 4.453, 4.453], "face": "(110)", "cells_in_the_ending": 1, "outer_planes_before_relaxing": "Sc, ScInN at 1.6 Å (the cut goes through a plane of Sc₂, and leaves it partly filled, with Sc)", "on_the_relaxed_bare_face": "each element's outermost atom lies at a depth of 0.0 Å for Sc, 1.3 Å for N and 1.4 Å for In", "note": "The lattice lengths are the unstrained crystal's, and the bare levels the strained film's.", "bare_work_function_eV": 2.86}, "fit": "4 cells of Sc₃InN(110) on 3 of Sc₂S₃(001), with [1-10] along [110], in 115.0 Å² and 200 atoms; the film is strained by +1.6% and +1.0% in the plane and −0.4% along its normal", "values": {"electron_barrier_eV": 0.22, "hole_barrier_eV": 1.71, "work_of_separation_J_per_m2": 1.5, "shortest_distance_across_A": 2.43, "interface_dipole_eV": -1.44}, "standard_errors": {"electron_barrier_eV": 0.2, "hole_barrier_eV": 0.2, "interface_dipole_eV": 0.2}, "definitions": {"electron_barrier_eV": "The substrate's conduction edge less the Fermi level.", "hole_barrier_eV": "The Fermi level less the substrate's valence edge.", "work_of_separation_J_per_m2": "The energy to part the interface into two relaxed slabs, with the film still strained.", "shortest_distance_across_A": "The shortest distance between an atom of the substrate and one of the film.", "interface_dipole_eV": "How far joining raises the film's levels against the substrate's, from where a common vacuum level puts them.", "standard_errors": "Rough allowances for tied endings, a field in a slab, charge in r²SCAN's bands or a semimetal's gap on the k-mesh. They aren't statistical, and leave out the method's own error."}, "search": ["the learned potential PET-MAD, with D3's dispersion, relaxed 32 placings, and has a work of separation of 1.56 J/m² for this one", "Sc₂S₃ ends, before relaxing and in one cell of its face, in ScS₂, Sc₂S₂ at 1.8 Å", "Sc₃InN ends, before relaxing and in one cell of its face, in Sc, ScInN at 1.6 Å (the cut goes through a plane of Sc₂, and leaves it partly filled, with Sc)"], "other_endings": [], "bonding": "shortest distance across 2.43 Å (Sc–S, the film's atom first); contacts within 1.17 times their covalent radii and 0.7 Å of both atoms' shortest: Sc–S 11.3 per nm² at 2.43–2.96 Å, Sc–Sc 4.3 per nm² at 2.95–3.31 Å, In–Sc 1.7 per nm² at 3.12–3.60 Å", "structure": {"cell_A": [[6.371, 0.0, 0.0], [-0.102, 18.054, 0.0], [0.0, 0.0, 48.0]], "symbols": "Sc S S Sc S S Sc S S Sc Sc S S Sc S S Sc S S Sc Sc S S Sc S S Sc S S Sc Sc S S Sc S S Sc S S Sc Sc S S Sc S S Sc S S Sc Sc S S Sc S S Sc S S Sc Sc S S Sc S S Sc S S Sc Sc S S Sc S S Sc S S Sc Sc S S Sc S S Sc S S Sc Sc S S Sc S S Sc S S Sc Sc S S Sc S S Sc S S Sc Sc S S Sc S S Sc S S Sc Sc Sc In N Sc Sc Sc In N Sc Sc Sc In N Sc Sc Sc In N Sc Sc Sc In N Sc Sc Sc In N Sc Sc Sc In N Sc Sc Sc In N Sc Sc Sc In N Sc Sc Sc In N Sc Sc Sc In N Sc Sc Sc In N Sc Sc Sc In N Sc Sc Sc In N Sc Sc Sc In N Sc Sc Sc In N Sc", "substrate_atoms": 120, "positions_from_the_learned_potential_A": [[4.23, 3.01, 7.51], [6.2, 4.43, 7.24], [2.26, 1.59, 7.25], [1.04, 3.01, 8.98], [5.28, 1.5, 9.11], [3.17, 4.52, 9.11], [5.27, 6.02, 9.02], [2.13, 1.57, 10.85], [6.33, 4.45, 10.85], [4.23, 3.01, 10.96], [1.04, 3.01, 12.73], [3.16, 4.45, 12.78], [5.3, 1.57, 12.78], [6.37, 0.0, 14.52], [0.01, 4.47, 14.57], [2.08, 1.55, 14.57], [4.23, 3.01, 14.62], [5.36, 1.48, 16.36], [3.1, 4.54, 16.36], [1.04, 3.01, 16.42], [6.37, 0.0, 18.24], [2.05, 1.53, 18.3], [0.04, 4.49, 18.3], [3.19, 0.0, 20.03], [3.13, 4.56, 20.08], [5.33, 1.46, 20.08], [1.04, 3.01, 20.14], [-0.03, 4.58, 21.87], [2.12, 1.44, 21.87], [-0.0, 0.0, 21.93], [3.15, 0.0, 23.72], [5.22, 1.48, 23.84], [3.2, 4.55, 23.82], [4.15, 3.03, 25.57], [2.04, 1.5, 25.64], [0.06, 4.39, 25.69], [2.2, 6.05, 25.58], [3.44, 4.74, 27.48], [4.95, 1.42, 27.55], [5.46, 6.16, 27.03], [6.32, 9.03, 7.51], [1.92, 10.45, 7.24], [4.35, 7.61, 7.25], [3.13, 9.03, 8.98], [1.0, 7.52, 9.11], [5.26, 10.53, 9.11], [0.99, 12.04, 9.02], [4.22, 7.59, 10.85], [2.05, 10.47, 10.85], [6.32, 9.03, 10.96], [3.13, 9.03, 12.73], [5.25, 10.47, 12.78], [1.02, 7.59, 12.78], [2.09, 6.02, 14.52], [2.1, 10.48, 14.57], [4.17, 7.57, 14.57], [-0.05, 9.03, 14.62], [1.08, 7.5, 16.36], [5.19, 10.55, 16.36], [3.13, 9.03, 16.42], [2.09, 6.02, 18.24], [4.14, 7.54, 18.3], [2.13, 10.51, 18.3], [5.27, 6.02, 20.03], [5.22, 10.58, 20.08], [1.05, 7.48, 20.08], [3.13, 9.03, 20.14], [2.06, 10.6, 21.87], [4.2, 7.46, 21.87], [2.09, 6.02, 21.93], [5.29, 6.01, 23.63], [1.03, 7.44, 23.77], [5.29, 10.63, 23.78], [0.0, 9.04, 25.41], [4.26, 7.6, 25.44], [2.13, 10.5, 25.48], [4.21, 12.07, 25.53], [5.13, 10.57, 27.48], [1.11, 7.65, 27.23], [1.37, 11.71, 27.45], [2.04, 15.05, 7.51], [4.01, 16.47, 7.24], [0.07, 13.63, 7.25], [5.22, 15.05, 8.98], [3.09, 13.54, 9.11], [0.98, 16.55, 9.11], [3.18, 0.0, 9.02], [-0.06, 13.61, 10.85], [4.14, 16.48, 10.85], [2.04, 15.05, 10.96], [5.22, 15.05, 12.73], [0.97, 16.48, 12.78], [3.11, 13.61, 12.78], [4.18, 12.04, 14.52], [4.19, 16.5, 14.57], [6.26, 13.59, 14.57], [2.04, 15.05, 14.62], [3.17, 13.52, 16.36], [0.91, 16.57, 16.36], [5.22, 15.05, 16.42], [4.18, 12.04, 18.24], [6.23, 13.56, 18.3], [4.22, 16.53, 18.3], [0.99, 12.04, 20.03], [0.94, 16.6, 20.08], [3.14, 13.49, 20.08], [5.22, 15.05, 20.14], [4.15, 16.62, 21.87], [6.29, 13.47, 21.87], [4.18, 12.04, 21.93], [1.02, 12.04, 23.71], [3.11, 13.52, 23.79], [0.94, 16.58, 23.8], [2.06, 15.03, 25.51], [0.05, 13.35, 25.97], [4.03, 16.64, 25.78], [6.21, 18.04, 25.52], [0.91, 16.45, 27.23], [3.13, 13.59, 27.39], [2.84, 0.01, 27.46], [2.58, 3.74, 40.76], [0.75, 1.48, 39.59], [3.92, 1.48, 39.44], [0.94, 3.73, 39.49], [5.51, 3.74, 38.14], [2.36, 3.74, 37.84], [4.07, 1.48, 36.39], [0.84, 1.48, 36.4], [4.04, 3.74, 36.39], [2.47, 3.74, 34.84], [5.65, 3.74, 34.84], [0.9, 1.47, 33.29], [4.04, 1.47, 33.29], [0.87, 3.74, 33.31], [5.6, 3.73, 31.81], [2.38, 3.79, 31.56], [3.98, 1.49, 30.18], [0.88, 1.48, 30.28], [4.14, 3.66, 30.28], [5.61, 3.61, 28.75], [2.55, 8.25, 40.76], [0.73, 5.99, 39.59], [3.9, 6.0, 39.44], [0.92, 8.24, 39.49], [5.48, 8.25, 38.14], [2.34, 8.25, 37.84], [4.04, 5.99, 36.39], [0.81, 5.99, 36.4], [4.02, 8.25, 36.39], [2.44, 8.25, 34.84], [5.63, 8.25, 34.84], [0.84, 6.0, 33.29], [4.0, 5.99, 33.25], [0.83, 8.25, 33.28], [5.51, 8.27, 31.83], [2.31, 8.21, 31.52], [3.92, 6.01, 29.91], [0.63, 5.96, 30.2], [4.08, 8.31, 30.23], [5.8, 8.48, 28.91], [2.52, 12.76, 40.76], [0.7, 10.51, 39.59], [3.87, 10.51, 39.44], [0.89, 12.76, 39.49], [5.46, 12.77, 38.14], [2.31, 12.76, 37.84], [4.02, 10.51, 36.39], [0.78, 10.5, 36.4], [3.99, 12.76, 36.39], [2.42, 12.76, 34.84], [5.6, 12.76, 34.84], [0.84, 10.51, 33.31], [3.98, 10.51, 33.29], [0.79, 12.77, 33.33], [5.5, 12.76, 31.79], [2.3, 12.81, 31.63], [3.86, 10.52, 30.1], [0.81, 10.62, 30.31], [4.0, 12.73, 30.29], [5.26, 12.93, 28.66], [2.5, 17.28, 40.76], [0.67, 15.02, 39.59], [3.84, 15.02, 39.44], [0.87, 17.27, 39.49], [5.43, 17.28, 38.14], [2.29, 17.28, 37.84], [3.99, 15.02, 36.39], [0.76, 15.02, 36.4], [3.97, 17.28, 36.39], [2.39, 17.28, 34.84], [5.58, 17.28, 34.84], [0.78, 15.02, 33.32], [3.93, 15.02, 33.26], [0.75, 17.27, 33.28], [5.43, 17.26, 31.8], [2.19, 17.23, 31.5], [3.72, 15.04, 29.99], [0.52, 14.95, 30.3], [3.91, 17.26, 30.05], [5.72, 17.32, 28.89]], "relaxed_positions_A": [[4.23, 3.01, 7.51], [6.2, 4.43, 7.24], [2.26, 1.59, 7.25], [1.04, 3.01, 8.98], [5.28, 1.5, 9.11], [3.17, 4.52, 9.11], [5.27, 6.02, 9.02], [2.13, 1.57, 10.85], [6.33, 4.45, 10.85], [4.23, 3.01, 10.96], [1.04, 3.01, 12.73], [3.16, 4.45, 12.78], [5.3, 1.57, 12.78], [6.37, 0.0, 14.52], [0.01, 4.47, 14.57], [2.08, 1.55, 14.57], [4.23, 3.01, 14.62], [5.36, 1.48, 16.36], [3.1, 4.54, 16.36], [1.04, 3.01, 16.42], [6.37, 0.0, 18.24], [2.05, 1.53, 18.3], [0.04, 4.49, 18.3], [3.19, 0.0, 20.03], [3.13, 4.56, 20.08], [5.33, 1.46, 20.08], [1.04, 3.01, 20.14], [-0.03, 4.58, 21.87], [2.12, 1.44, 21.87], [0.0, 0.0, 21.93], [3.15, 0.01, 23.71], [5.21, 1.48, 23.82], [3.2, 4.54, 23.8], [4.15, 3.03, 25.58], [2.01, 1.54, 25.56], [0.06, 4.42, 25.65], [2.2, 6.06, 25.56], [3.44, 4.74, 27.5], [4.96, 1.42, 27.55], [5.43, 6.15, 26.99], [6.32, 9.03, 7.51], [1.92, 10.45, 7.24], [4.35, 7.61, 7.25], [3.13, 9.03, 8.98], [1.0, 7.52, 9.11], [5.26, 10.53, 9.11], [0.99, 12.04, 9.02], [4.22, 7.59, 10.85], [2.05, 10.47, 10.85], [6.32, 9.03, 10.96], [3.13, 9.03, 12.73], [5.25, 10.47, 12.78], [1.02, 7.59, 12.78], [2.09, 6.02, 14.52], [2.1, 10.48, 14.57], [4.17, 7.57, 14.57], [-0.05, 9.03, 14.62], [1.08, 7.5, 16.36], [5.19, 10.55, 16.36], [3.13, 9.03, 16.42], [2.09, 6.02, 18.24], [4.14, 7.54, 18.3], [2.13, 10.51, 18.3], [5.27, 6.02, 20.03], [5.22, 10.58, 20.08], [1.05, 7.48, 20.08], [3.13, 9.03, 20.14], [2.06, 10.6, 21.87], [4.2, 7.46, 21.87], [2.09, 6.02, 21.93], [5.3, 6.01, 23.63], [1.04, 7.45, 23.75], [5.28, 10.64, 23.79], [0.01, 9.07, 25.41], [4.26, 7.6, 25.43], [2.12, 10.51, 25.5], [4.16, 12.08, 25.56], [5.17, 10.56, 27.5], [1.09, 7.62, 27.21], [1.36, 11.78, 27.47], [2.04, 15.05, 7.51], [4.01, 16.47, 7.24], [0.07, 13.63, 7.25], [5.22, 15.05, 8.98], [3.09, 13.54, 9.11], [0.98, 16.55, 9.11], [3.18, 0.0, 9.02], [-0.06, 13.61, 10.85], [4.14, 16.48, 10.85], [2.04, 15.05, 10.96], [5.22, 15.05, 12.73], [0.97, 16.48, 12.78], [3.11, 13.61, 12.78], [4.18, 12.04, 14.52], [4.19, 16.5, 14.57], [6.26, 13.59, 14.57], [2.04, 15.05, 14.62], [3.17, 13.52, 16.36], [0.91, 16.57, 16.36], [5.22, 15.05, 16.42], [4.18, 12.04, 18.24], [6.23, 13.56, 18.3], [4.22, 16.53, 18.3], [0.99, 12.04, 20.03], [0.94, 16.6, 20.08], [3.14, 13.49, 20.08], [5.22, 15.05, 20.14], [4.15, 16.62, 21.87], [6.29, 13.47, 21.87], [4.18, 12.04, 21.93], [1.01, 12.05, 23.72], [3.11, 13.53, 23.79], [0.94, 16.58, 23.78], [2.05, 15.04, 25.51], [0.04, 13.36, 25.94], [4.03, 16.66, 25.75], [6.19, 18.05, 25.51], [0.93, 16.48, 27.23], [3.14, 13.64, 27.42], [2.82, 0.09, 27.36], [2.56, 3.71, 40.76], [0.73, 1.45, 39.59], [3.9, 1.45, 39.44], [0.93, 3.7, 39.5], [5.49, 3.71, 38.14], [2.34, 3.71, 37.84], [4.05, 1.45, 36.39], [0.82, 1.45, 36.41], [4.03, 3.71, 36.39], [2.45, 3.71, 34.85], [5.63, 3.71, 34.85], [0.89, 1.45, 33.27], [4.03, 1.44, 33.29], [0.86, 3.71, 33.3], [5.61, 3.72, 31.78], [2.4, 3.75, 31.58], [3.98, 1.46, 30.15], [0.9, 1.45, 30.23], [4.16, 3.63, 30.27], [5.62, 3.58, 28.72], [2.53, 8.22, 40.76], [0.71, 5.97, 39.59], [3.88, 5.97, 39.44], [0.9, 8.22, 39.5], [5.46, 8.23, 38.14], [2.32, 8.22, 37.84], [4.03, 5.97, 36.39], [0.79, 5.96, 36.41], [4.0, 8.22, 36.39], [2.42, 8.22, 34.85], [5.61, 8.22, 34.85], [0.83, 5.97, 33.28], [3.99, 5.97, 33.27], [0.83, 8.22, 33.29], [5.53, 8.24, 31.8], [2.35, 8.21, 31.55], [3.95, 5.99, 29.94], [0.68, 5.95, 30.2], [4.11, 8.27, 30.2], [5.83, 8.49, 28.88], [2.51, 12.74, 40.76], [0.68, 10.48, 39.59], [3.85, 10.48, 39.44], [0.87, 12.73, 39.5], [5.44, 12.74, 38.14], [2.29, 12.74, 37.84], [4.0, 10.48, 36.39], [0.77, 10.48, 36.41], [3.98, 12.74, 36.39], [2.4, 12.74, 34.85], [5.58, 12.74, 34.85], [0.83, 10.49, 33.3], [3.97, 10.48, 33.29], [0.78, 12.75, 33.32], [5.5, 12.73, 31.77], [2.31, 12.76, 31.64], [3.88, 10.51, 30.05], [0.83, 10.59, 30.31], [4.01, 12.72, 30.28], [5.29, 12.97, 28.6], [2.48, 17.25, 40.76], [0.66, 14.99, 39.59], [3.83, 15.0, 39.44], [0.85, 17.24, 39.5], [5.41, 17.25, 38.14], [2.27, 17.25, 37.84], [3.98, 14.99, 36.39], [0.74, 14.99, 36.41], [3.95, 17.25, 36.39], [2.37, 17.25, 34.85], [5.56, 17.25, 34.85], [0.76, 14.99, 33.3], [3.92, 15.0, 33.28], [0.75, 17.24, 33.28], [5.45, 17.23, 31.79], [2.24, 17.22, 31.55], [3.72, 14.96, 30.0], [0.54, 14.95, 30.27], [3.95, 17.22, 30.11], [5.67, 17.31, 28.83]], "largest_force_eV_per_A": 0.021}, "notes_on_the_results": {"warnings": ["The Fermi level has reached r²SCAN's own conduction band, whose carriers hold it back, so the barriers are less sure. The edges are read just behind the relaxed atoms."]}, "run_times": ["structure search with the learned potential PET-MAD and D3 (200 atoms): 284 s on 16 vCPUs (AMD EPYC).", "r²SCAN+rVV10 potentials and edges of a bulk crystal in our DFT code (20 atoms): 6 s on 16 vCPUs (AMD EPYC).", "HSE06 band edges of a bulk crystal in our DFT code (20 atoms): 10 s on 60 vCPUs (AMD EPYC).", "r²SCAN+rVV10 relaxation of a slab in our DFT code, 3 runs (80 to 200 atoms): 180 to 1,044 s each on 16 vCPUs (AMD EPYC, Intel Xeon).", "r²SCAN+rVV10 single point of a slab in our DFT code (200 atoms): 339 s on 60 vCPUs (Intel Xeon).", "r²SCAN+rVV10 single point of a slab in our DFT code, 2 runs (80 to 120 atoms): 101 to 157 s each on 16 vCPUs (AMD EPYC)."]}